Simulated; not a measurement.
{"formula": "Y2Ni4GaSn3", "space_group": "P-4m2", "property": "plasma frequency and Fermi velocity", "method": {"name": "r²SCAN", "program": "The DFT code and BoltzTraP2 26.3.1", "known_error": "In our tests on 28 metals, its plasma frequencies missed the measured ones by 13% in the median and were mostly too high, most of all in the magnets Fe and FeSn, at 1.7 and 2.6 times the measured."}, "notes": ["BoltzTraP2 interpolated the bands from 1887 irreducible k-points. The sums over the Fermi surface are at 300 K, without spin–orbit coupling. The plasma frequency is Drude's, unscreened. All electrons are taken to have one mean free path λ, which isn't calculated. Correlations that make electrons heavier are left out."], "structure": {"cell": {"a": 4.233, "c": 10.212}, "sites": [["Y", "2g", 0, 0.5, 0.2523], ["Ni", "1a", 0, 0, 0], ["Ni", "1b", 0.5, 0.5, 0], ["Ni", "2g", 0, 0.5, 0.6264], ["Ga", "1c", 0.5, 0.5, 0.5], ["Sn", "1d", 0, 0, 0.5], ["Sn", "2g", 0, 0.5, 0.8676]], "relaxed_in": "r²SCAN", "starting_structure": "a guess, made by putting other elements into a known structure and scaling its cell"}, "values": {"plasma_frequency_eV": 4.43, "rms_fermi_velocity_1e5_m_per_s": 4.9, "resistivity_times_mean_free_path_1e-16_ohm_m2": 12.9, "lowest_plasma_frequency_eV": 3.39, "highest_plasma_frequency_eV": 4.86, "resistivity_times_mean_free_path_along_best_axis_1e-16_ohm_m2": 10.6, "resistivity_times_mean_free_path_along_worst_axis_1e-16_ohm_m2": 22.6}, "ground_state": {"method": "r²SCAN", "program": "dft", "energy_above_hull_meV_per_atom": 24, "magnetic_order": "none"}, "notes_on_the_results": {"notes": ["The plasma frequency is 4.86 eV in the ab plane and 3.39 along c, with a root mean square of 4.43. On their own k-mesh, these sums have 0.57 states per eV and atom at the Fermi level.", "The resistivity times λ is 10.6 × 10⁻¹⁶ Ω m² in the ab plane and 22.6 along c, with a harmonic mean of 12.9."]}, "run_times": {"this_property": ["r²SCAN single point with band energies (10 atoms, 256 k-points, bands at 50 k-points): 41 s on 4 vCPUs (Intel Xeon).", "r²SCAN single point with band energies, 9 runs (10 atoms, 256 k-points): from 14 s (bands at 126 k-points) to 53 s (bands at 944 k-points) on 16 vCPUs, summing to 4.7 min.", "BoltzTraP2, band interpolation and Boltzmann transport, 5 runs (10 atoms, 8 bands): from 5 s (50 irreducible k-points) to 27 s (1,887 irreducible k-points) on 4 vCPUs (AMD EPYC), summing to 50 s.", "Together these used 81 vCPU-minutes."]}}